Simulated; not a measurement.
{"series": "Defects on a site of Ge in quartz-type GeO2, at the charge -1", "what_changes": "the guest", "about": "These values are gathered from the members' own records, and the series may have further members that aren't given here. A pair of members is compared in the methods that have both. The methods disagree on it if two put it in opposite orders, each by more than any stated margin, and it's otherwise too close to tell if one is within that margin. Signs are counted likewise. A percentage is null where the mean size is within the margin. Agreement between methods doesn't show that they're right.", "quantities": [{"quantity": "the relaxation volume with the Fermi level tied to the valence band's edge, in Å³", "methods_and_checks": ["Plane-wave PAW DFT, from supercells' stresses, with each method on its own lattice. Against measurements, and as a share of their mean size, HSE06 missed the volumes of 12 dopants in Si, Ge, GaAs and diamond by 20% on average, the pressure shifts of 16 levels in Si, Ge, GaAs and InP by 19%, and the traceless dipoles of 6 defects in Si and diamond by 26%, with every clear sign right. Most of those levels' shifts are largely the band's own. No other host was checked, and so no oxide or nitride."], "members": [{"member": "Al on a site of Ge", "HSE06": 4.8, "DD-r²SCAN": 3.8, "r²SCAN": 3.4, "HSEsol": 3.8}, {"member": "B on a site of Ge", "HSE06": -20.4, "DD-r²SCAN": -19.7, "r²SCAN": -18.4}, {"member": "Mg on a site of Ge", "HSE06": 10.7, "DD-r²SCAN": 9.6, "r²SCAN": 7.0}, {"member": "Y on a site of Ge", "HSE06": 26.7, "DD-r²SCAN": 23.2, "r²SCAN": 20.6}], "agreement": {"margin": 0.7, "all methods": {"on_each_member's_sign": {"agree": 4, "disagree": 0}, "on_each_pair's_order": {"agree": 6, "disagree": 0}}, "DD-r²SCAN against HSE06": {"on_each_member's_sign": {"agree": 4, "disagree": 0}, "on_each_pair's_order": {"agree": 6, "disagree": 0}, "mean_difference": -1.23, "mean_absolute_difference_as_percent_of_the_mean_size": 10.1, "mean_absolute_difference_in_changes_between_members_as_percent_of_their_mean_size": 8.6}, "r²SCAN against HSE06": {"on_each_member's_sign": {"agree": 4, "disagree": 0}, "on_each_pair's_order": {"agree": 6, "disagree": 0}, "mean_difference": -2.3, "mean_absolute_difference_as_percent_of_the_mean_size": 21.1, "mean_absolute_difference_in_changes_between_members_as_percent_of_their_mean_size": 18.1}}}]}